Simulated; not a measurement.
{"reaction": "TiBr4 + Al(CH3)3 → Ti(CH3)Br3 + Al(CH3)2Br", "what": "Exchange of ligands in the gas: Br on Ti changes places with CH3 on the Al of Al(CH3)3.", "about": "One reaction of two uncharged molecules in the gas. The first is a precursor for atomic layer or chemical vapour deposition, a fragment of one or the product of its earlier exchanges, and the other a co-reactant, etchant, by-product or radical that it may meet. Such reactions run where doses overlap, and are only analogues of those on a surface. The reaction was listed by rule, so the same pair may react faster in another way, and its molecules may never have been made. Each is taken as a monomer, though some, such as BH3 and many of Al's, dimerise. Formulas show which atoms are joined, and no multiple bonds.", "method": {"program": "PySCF 2.15.1, in Gaussian basis sets with density fitting. Elements beyond Kr have scalar-relativistic core potentials, and lighter ones no relativity.", "search": "The learned potential OrbMol-v2 searched each molecule's shapes, conformers and spins. It sought the path from random guesses with the bonds half made, and by drawing the free molecules together, and followed each saddle down on both sides. Isomers of one complex are taken to interconvert freely.", "structures": "The lowest few forms of each molecule and the lowest path's saddles were relaxed in ωB97X-D3(BJ), in def2-TZVP with def2-SVP on C and H. So were that path's intermediates, and the reactants' complex and the deepest one where the potential binds them by over 34 kJ/mol, in one whole spin. That functional also gave the harmonic vibrations (by finite differences), the dipoles, the Mayer bond orders and the Hirshfeld charges, whose free atoms are spherical, spin-restricted Hartree–Fock ones.", "energies": "Single points on those structures in def2-TZVPD, with no counterpoise correction. ωB97M-V is the main method, and each molecule has the spin that is lowest in it. Open shells are unrestricted, and so is a singlet saddle, pair's complex or molecule with a partly filled d shell, where ωB97X-D3(BJ) finds that lower. Those states were tested for stability only in that functional, from which the others start. The d⁰ molecules of Cr, Ru and Os were tested too, unless a doubt says otherwise, but are taken as open shells only where all four functionals prefer that by 8 kJ/mol or more, since exact exchange favours it. Other singlet molecules are restricted and untested. r²SCAN has no exact exchange, and usually puts barriers too low. Spin–orbit coupling is left out, but for the levels of free O, OH and halogen atoms, which are from separate first-order PBE0 runs in our DFT code.", "CCSD(T)": "On restricted Hartree–Fock orbitals with a frozen core, in def2-TZVPP, plus MP2's change on going to def2-QZVPP. It isn't extrapolated to a complete basis. Transition metals' outer s and p shells, and the d shells of Ga to Br and In to I, are correlated in these valence bases with no counterpoise correction, which overbinds their saddles and complexes (by up to 26 kJ/mol, or 39%, in a few tests in MP2).", "thermal_terms": "Ideal gases at 1 bar, of rigid rotors with unscaled harmonic vibrations, each in one conformer. The entropy of modes under about 100 cm⁻¹ is damped by Grimme's formula. All the methods share these terms.", "rates": "Transition-state theory from the free reactants over each saddle, with Eckart's tunnelling. That is in series with their meeting, as hard spheres 5 Å across, and with the products' parting, by detailed balance with such a meeting (or for a single product, with its falling apart at kT/h). They're forward rates, in the limit of high pressure, with any complex in a steady state. An error of 10 kJ/mol changes one eightfold at 300 °C. The shared entropies' error can be tenfold too, and isn't in the spread."}, "known_errors": ["Against measurements on small molecules, ωB97M-V missed three of our five marks. Its reaction enthalpies are off by 7 kJ/mol on average (8%) in 27 cases with no transition metal, which passed, and by 20 (24%) in 14 with one, which missed. Its 16 rates of abstraction are off threefold on average, which passed. Its 12 other rates are off twentyfold, and their changes between like cases by 106%, which missed. The worst are its only two of transition metals: Ti(NMe2)4 with NH3 is ten million times too slow, for no known reason, and Fe(CO)4 with H2, which changes spin, 20,000 times too fast. Its 20 activation energies are off by 7 kJ/mol (42%), which missed. In that order CCSD(T), which lacks that Ti case, is off by 6%, 16%, elevenfold, eightfold and 21%. Four more cases have no calculated rate. Nearly all the rates are of silanes and germanes, and none is of Mo, W, Ru, Rh or Ir, nor of an exchange between centres, a silylation, an addition to an oxo or a transfer of O.", "In 47 random cases with a rate, most of them small, a separate search from other random starts gave one over ten times higher in 1 (2%), by 300,000 times, and over ten times lower in 2.", "DFT refines only the potential's lowest saddle for a stage, unless that fails. "], "molecules": {"TiBr4": {"spin": "singlet", "reacting_bonds": ["Ti–Br 2.30 Å, order 1.24"], "dipole_D": 0.0, "symmetry_number": 12}, "Al(CH3)3": {"spin": "singlet", "reacting_bonds": ["Al–C 1.96 Å, order 1.05"], "dipole_D": 0.01, "symmetry_number": 6}, "Ti(CH3)Br3": {"spin": "singlet", "reacting_bonds": ["Ti–C 2.01 Å, order 1.23"], "dipole_D": 1.67, "symmetry_number": 3}, "Al(CH3)2Br": {"spin": "singlet", "reacting_bonds": ["Al–Br 2.27 Å, order 1.12"], "charges_e": ["Al +0.55"], "dipole_D": 2.3, "symmetry_number": 2}}, "reaction_enthalpy_at_298_K_kJ_mol": {"ωB97M-V": -23.7, "PW6B95-D3(BJ)": -11.1, "PBE0-D3(BJ)": -12.7, "r²SCAN-D4": -6.4, "CCSD(T)": -10.6, "range": "17.3 kJ/mol, 134% of their mean size", "signs": "agree"}, "of_which_zero_point_kJ_mol": 0.4, "reaction_entropy_at_298_K_J_mol_K": 20.9, "ωB97M-V_reaction_free_energy_at_1_bar_kJ_mol": {"100 °C": -32.1, "200 °C": -35.1, "300 °C": -38.4, "400 °C": -41.8}, "paths": [{"whole_spin": "singlet", "tries": 128, "path": "The lowest found. A lower one may exist.", "stages": [{"imaginary_mode_cm-1": "80i", "enthalpy_over_the_free_reactants_at_298_K_kJ_mol": {"ωB97M-V": -8.5, "PW6B95-D3(BJ)": -17.2, "PBE0-D3(BJ)": -14.0, "r²SCAN-D4": -8.8, "range": "8.7 kJ/mol, 72% of their mean size", "signs": "agree"}, "of_which_zero_point_kJ_mol": 5.2, "entropy_at_298_K_J_mol_K": -172.2, "parting": ["Ti–Br 2.37 Å, order 1.00", "Al–C 1.98 Å, order 0.96"], "forming": ["Ti–C 3.11 Å, order 0.12", "Al–Br 2.65 Å, order 0.28"], "charge_on_the_first_reactants_atoms_e": 0.2, "structure_Å": "Ti 0.00 0.00 0.00; Br -0.20 1.07 2.03; Br -0.79 1.16 -1.92; Br -1.67 -1.56 0.14; Br 1.85 -1.34 -0.29; Al 0.92 3.10 -1.33; C -0.27 4.26 -0.29; H -1.09 4.65 -0.90; H -0.71 3.76 0.59; H 0.29 5.14 0.09; C 1.39 3.56 -3.17; H 1.82 2.71 -3.72; H 2.15 4.36 -3.19; H 0.53 3.94 -3.75; C 2.31 2.05 -0.39; H 2.96 2.90 -0.11; H 2.18 1.52 0.56; H 2.90 1.42 -1.07"}, {"saddle_between": "an intermediate with both the old and the new bonds and the products' complex, by descents in DFT", "imaginary_mode_cm-1": "50i", "enthalpy_over_the_free_reactants_at_298_K_kJ_mol": {"ωB97M-V": -14.8, "PW6B95-D3(BJ)": -14.2, "PBE0-D3(BJ)": -12.5, "r²SCAN-D4": 2.1, "range": "16.9 kJ/mol, 155% of their mean size", "signs": "differ"}, "of_which_zero_point_kJ_mol": 5.3, "entropy_at_298_K_J_mol_K": -173.3, "parting": ["Ti–Br 2.77 Å, order 0.45", "Al–C 2.48 Å, order 0.23"], "forming": ["Ti–C 2.11 Å, order 1.04", "Al–Br 2.34 Å, order 0.81"], "charge_on_the_first_reactants_atoms_e": -0.13, "structure_Å": "Ti 0.00 0.00 0.00; Br -2.55 0.41 1.01; Br 2.10 -0.08 -1.04; Br -0.62 -2.24 -0.18; Br 0.72 0.94 2.02; Al -2.53 2.40 -0.21; C -0.75 1.27 -1.51; H -0.52 2.33 -1.32; H -1.80 1.09 -1.80; H -0.18 1.04 -2.43; C -4.01 2.54 -1.46; H -4.32 1.57 -1.87; H -4.89 2.97 -0.95; H -3.77 3.21 -2.30; C -1.58 3.86 0.63; H -2.20 4.29 1.43; H -1.36 4.67 -0.09; H -0.63 3.54 1.09"}], "lowest_complexes_found": [{"what": "the products' complex", "enthalpy_over_the_free_reactants_at_298_K_kJ_mol": {"ωB97M-V": -77.6, "PW6B95-D3(BJ)": -72.8, "PBE0-D3(BJ)": -71.7, "r²SCAN-D4": -54.2, "range": "23.4 kJ/mol, 34% of their mean size", "signs": "agree"}, "entropy_at_298_K_J_mol_K": -159.1, "parting": ["Ti–Br 2.61 Å, order 0.63", "Al–C 4.95 Å, order 0.00"], "forming": ["Ti–C 2.04 Å, order 1.23", "Al–Br 2.43 Å, order 0.59"], "other_bonds_between_the_two": ["Br–Al 2.45 Å, order 0.58"], "charge_on_the_first_reactants_atoms_e": 0.01}, {"what": "an intermediate with both the old and the new bonds", "enthalpy_over_the_free_reactants_at_298_K_kJ_mol": {"ωB97M-V": -24.9, "PW6B95-D3(BJ)": -42.8, "PBE0-D3(BJ)": -35.1, "r²SCAN-D4": -23.1, "range": "19.7 kJ/mol, 63% of their mean size", "signs": "agree"}, "entropy_at_298_K_J_mol_K": -186.5, "parting": ["Ti–Br 2.70 Å, order 0.56", "Al–C 2.01 Å, order 0.73"], "forming": ["Ti–C 2.46 Å, order 0.49", "Al–Br 2.36 Å, order 0.70"], "other_bonds_between_the_two": ["Ti–Al 2.64 Å, order 0.25", "Ti–C 2.46 Å, order 0.49"], "charge_on_the_first_reactants_atoms_e": -0.12}]}], "rates": {"°C": [100, 200, 300, 400], "log10_rate_constant_cm3_per_molecule_and_s": {"ωB97M-V": [-14.3, -14.4, -14.4, -14.3], "PW6B95-D3(BJ)": [-13.6, -13.8, -13.9, -14.0], "PBE0-D3(BJ)": [-13.9, -14.1, -14.1, -14.1], "r²SCAN-D4": [-15.7, -15.5, -15.3, -15.1], "range": [2.1, 1.7, 1.4, 1.1]}, "ωB97M-V_log10_chance_per_collision": [-4.7, -4.9, -4.9, -4.9], "ωB97M-V_limited_at_300_°C_by": "a saddle", "ωB97M-V_tunnelling_factor_at_the_highest_saddle": [1.0, 1.0, 1.0, 1.0]}, "doubts": ["Some of these results are doubtful; see the notes after them."], "notes_on_the_results": {"doubts": ["Its highest saddle lies below the free reactants in electronic energy, where transition-state theory overstates the rate. No barrier was sought on the way into the complex before it."]}, "run_times": ["search over shapes, conformers and spins, with the learned potential OrbMol-v2, 4 runs (5 to 13 atoms): 21 to 26 s each on 4 vCPUs (AMD EPYC, Intel Xeon).", "ωB97X-D3(BJ) relaxations and vibrations, and single points in four functionals, in PySCF, 2 runs (5 to 8 atoms): 581 to 639 s each on 8 vCPUs (AMD EPYC).", "ωB97X-D3(BJ) relaxations and vibrations, and single points in four functionals, in PySCF, 2 runs (10 to 13 atoms): 243 to 320 s each on 4 vCPUs (AMD EPYC).", "search for a reaction's path, with the learned potential OrbMol-v2, 2 runs (18 atoms): 443 to 572 s each on 16 vCPUs (AMD EPYC).", "ωB97X-D3(BJ) saddle search and vibrations, and single points in four functionals, in PySCF, 2 runs (18 atoms): 2,411 to 7,162 s each on 16 vCPUs (AMD EPYC, Intel Xeon).", "ωB97X-D3(BJ) relaxation of a complex, its vibrations, and single points in four functionals, in PySCF, 2 runs (18 atoms): 3,664 to 3,851 s each on 16 vCPUs (AMD EPYC).", "CCSD(T) in a triple-zeta basis, and MP2 in that and a quadruple-zeta one, in PySCF, 2 runs (5 to 8 atoms): 996 to 1,422 s each on 16 vCPUs (AMD EPYC).", "CCSD(T) in a triple-zeta basis, and MP2 in that and a quadruple-zeta one, in PySCF, 2 runs (10 to 13 atoms): 348 to 398 s each on 8 vCPUs (AMD EPYC)."]}